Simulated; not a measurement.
{"formula": "RhVSe4", "space_group": "Cm", "property": "plasma frequency and Fermi velocity", "method": {"name": "r²SCAN+rVV10", "program": "The DFT code and BoltzTraP2 26.3.1", "known_error": "In our tests on 28 metals, its plasma frequencies missed the measured ones by 13% in the median and were mostly too high, most of all in the magnets Fe and FeSn, at 1.7 and 2.6 times the measured."}, "notes": ["BoltzTraP2 interpolated the bands from 1334 irreducible k-points. The sums over the Fermi surface are at 300 K, without spin–orbit coupling. The plasma frequency is Drude's, unscreened. All electrons are taken to have one mean free path λ, which isn't calculated. Correlations that make electrons heavier are left out."], "caution": "Some of these results are doubtful; see the notes after them.", "values": {"plasma_frequency_eV": 0.95, "rms_fermi_velocity_1e5_m_per_s": 2.37, "resistivity_times_mean_free_path_1e-16_ohm_m2": 138, "lowest_plasma_frequency_eV": 0.74, "highest_plasma_frequency_eV": 1.15, "resistivity_times_mean_free_path_along_best_axis_1e-16_ohm_m2": 89.7, "resistivity_times_mean_free_path_along_worst_axis_1e-16_ohm_m2": 210}, "structure": {"cell": {"a": 12.938, "b": 3.475, "c": 5.854, "beta": 112.71}, "sites": [["Rh", "2a", 0, 0, 0], ["V", "2a", 0.4925, 0, 0.5877], ["Se", "2a", 0.1032, 0, 0.4592], ["Se", "2a", 0.3919, 0, 0.1074], ["Se", "2a", 0.6364, 0, 0.9773], ["Se", "2a", 0.8568, 0, 0.5732]], "relaxed_in": "r²SCAN+rVV10", "starting_structure": "a guess, made by putting other elements into another crystal's structure, and relaxing or resizing it with learned potentials"}, "ground_state": {"method": "r²SCAN+rVV10", "program": "dft", "energy_above_hull_meV_per_atom": 23, "magnetic_order": "none"}, "notes_on_the_results": {"notes": ["The plasma frequency is 1.15 eV along b, 0.92 at 6° from the normal to the bc plane and 0.74 at 6° from c, with a root mean square of 0.95. On their own k-mesh, these sums have 0.12 states per eV and atom at the Fermi level.", "The resistivity times λ is 89.7 × 10⁻¹⁶ Ω m² along b, 171 at 5° from the normal to the bc plane and 210 at 5° from c, with a harmonic mean of 138.", "In this method it has few carriers, whose number rests on a slight overlap of the bands, so these figures are only rough."]}, "run_times": {"this_property": ["r²SCAN+rVV10 single point with band energies, 5 runs (6 atoms, 384 k-points): from 15 s (bands at 320 k-points) to 35 s (bands at 1,334 k-points) on 16 vCPUs (AMD EPYC), summing to 1.8 min.", "BoltzTraP2, band interpolation and Boltzmann transport, 3 runs (6 atoms, 3 bands): from 3 s (176 irreducible k-points) to 8 s (1,334 irreducible k-points) on 4 vCPUs (AMD EPYC), summing to 14 s.", "Together these used 30 vCPU-minutes."]}}